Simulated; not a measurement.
{"material": "Fm-3m Cs₂TeCl₆(111) on P-62m CaAgP(10-10)", "family": "junctions of semiconductors and insulators", "design": {"substrate": "CaAgP", "film": "Cs2TeCl6", "fit": 1}, "method": "One abrupt interface between two stoichiometric slabs in vacuum, at 0 K, with the film strained to the substrate. Indices are on the axes of each space group's standard setting. Each crystal was relaxed beforehand in r²SCAN+rVV10 in VASP. The learned potential PET-MAD ranked its faces and endings, and with D3 chose the arrangement, and but for magnetic metals and some other magnets set the film's thinning and inner displacements and each slab's far face, which DFT holds as they are. r²SCAN+rVV10 in our DFT code (PAW, 480 eV, dipole correction) relaxed up to 6 Å on each side of the interface, and the same atoms of each slab alone, for up to three pairs of endings. The values are those of the pair with the highest work of separation less the cost of its two cuts, which is the potential's less what the bare slabs gain in DFT. Band edges are those of the unstrained bulk crystals in HSE06, plus any spin–orbit shift from r²SCAN in VASP, lined up by the atoms' potentials in each slab's middle, and followed to the interface along any field there.", "check_against_measurements": {"summary": "The valence offsets were compared with published measurements on 103 pairs, whatever face was measured, and the conduction offsets on 40, many of them derived from measured gaps. They were 0.91 and 0.93 eV off (root mean square). Half of the valence offsets were within 0.38 eV, but 19 missed by over 1 eV, and the worst by 3.9 eV. Sorted afterwards, those with a face that is said to be made neutral by a partly filled plane, or with a warning of a field, did no better than predicting no change, and those with a gap of over 6 eV were about 1.2 eV off. The work and the dipole are unchecked. About a fifth of the library was added after this comparison: most of its magnets, ordered alloys and semimetals, every crystal of over 24 atoms, and those with Pr, Nd or a noble gas.", "properties": {"valence offset": {"bar": "missed, with a mean error in a change of 0.92 eV, against a bar of 0.35 and 1.76 for predicting no change", "least_change_taken_as_resolved": "0.95 eV"}, "conduction offset": {"bar": "missed, with a mean error in a change of 0.70 eV, against a bar of 0.35 and 1.42 for predicting no change", "least_change_taken_as_resolved": "0.95 eV"}}}, "known_limit": "Our DFT code often warns that a k-mesh, which is shifted off Γ, lacks the crystal's symmetry. For 107 bulk crystals with that warning, the HSE06 gaps were within 0.1 eV of VASP's. Its effect on the slabs is untested.", "warnings": ["Nothing tests how far the two crystals would react in time, or whether this interface could be grown. Other faces, endings or oxygen contents can give very different values."], "caution": "Some of these results are doubtful; see the notes after them.", "substrate": {"formula": "CaAgP", "space_group": "P-62m", "lattice_lengths_A": [7.004, 7.004, 4.173], "face": "(10-10)", "cells_in_the_ending": 1, "outer_planes_before_relaxing": "CaAgP, Ag at 1.5 Å, P at 2.0 Å, Ca at 2.5 Å", "on_the_relaxed_bare_face": "each element's outermost atom lies at a depth of 0.0 Å for Ca, 0.0 Å for P and 0.2 Å for Ag", "hse06_gap_eV": 0.14, "r2scan_rvv10_gap_without_spin_orbit_coupling_eV": 0.08, "spin_orbit_coupling_included": true, "bare_ionisation_energy_eV": 3.3, "bare_electron_affinity_eV": 3.16}, "film": {"formula": "Cs2TeCl6", "space_group": "Fm-3m", "lattice_lengths_A": [10.383, 10.383, 10.383], "face": "(111)", "cells_in_the_ending": 1, "outer_planes_before_relaxing": "CsCl₃, Te at 1.5 Å, CsCl₃ at 3.0 Å", "on_the_relaxed_bare_face": "each element's outermost atom lies at a depth of 0.0 Å for Cl, 0.0 Å for Cs and 1.5 Å for Te", "note": "The lattice lengths are the unstrained crystal's, and the bare levels the strained film's.", "hse06_gap_eV": 3.19, "r2scan_rvv10_gap_without_spin_orbit_coupling_eV": 2.78, "spin_orbit_coupling_included": true, "bare_ionisation_energy_eV": 6.38, "bare_electron_affinity_eV": 3.19}, "fit": "2 cells of Cs₂TeCl₆(111) on 3 of CaAgP(10-10), with [10-1] along [1-210], in 87.7 Å² and 180 atoms; the film is strained by −1.6% and −4.6% in the plane and +1.8% along its normal", "values": {"valence_offset_eV": -2.57, "conduction_offset_eV": 0.47, "work_of_separation_J_per_m2": 0.94, "shortest_distance_across_A": 2.69, "interface_dipole_eV": 0.5, "alignment": "straddling (type I), with the lower conduction edge in CaAgP and the higher valence edge in CaAgP"}, "standard_errors": {"work_of_separation_J_per_m2": 0.07, "valence_offset_eV": 0.18, "conduction_offset_eV": 0.18, "interface_dipole_eV": 0.56, "shortest_distance_across_A": 0.03}, "definitions": {"valence_offset_eV": "The film's valence edge less the substrate's.", "conduction_offset_eV": "The film's conduction edge less the substrate's.", "work_of_separation_J_per_m2": "The energy to part the interface into two relaxed slabs, with the film still strained.", "shortest_distance_across_A": "The shortest distance between an atom of the substrate and one of the film.", "interface_dipole_eV": "How far joining raises the film's levels against the substrate's, from where a common vacuum level puts them.", "standard_errors": "Rough allowances for tied endings, a field in a slab, charge in r²SCAN's bands or a semimetal's gap on the k-mesh. They aren't statistical, and leave out the method's own error."}, "search": ["the learned potential PET-MAD, with D3's dispersion, relaxed 48 placings of 3 pairs of endings, and has a work of separation of 1.03 J/m² for this one", "CaAgP ends, before relaxing and in one cell of its face, in CaAgP, Ag at 1.5 Å, P at 2.0 Å, Ca at 2.5 Å", "Cs₂TeCl₆ ends, before relaxing and in one cell of its face, in CsCl₃, Te at 1.5 Å, CsCl₃ at 3.0 Å"], "other_endings": ["in the same DFT with CaAgP ending in Ca, P at 0.5 Å, Ag at 1.0 Å, CaAgP at 2.5 Å, which ranks 0.05 J/m² behind: valence offset −2.22 eV, conduction offset +0.83 eV, dipole +1.63 eV and work of separation 0.88 J/m², with a bare ionisation energy of 2.54 eV for CaAgP and Cl–Ag nearest across (its joined cell's furthest atom, of Cl, moved 2.55 Å; less sure, for next to no gap in the joined cell, a rearranged joined cell and the start of a reaction or of mixing)", "in the same DFT with CaAgP ending in Ag, P at 0.5 Å, Ca at 1.0 Å, Ca at 2.0 Å, which ranks 0.13 J/m² behind: valence offset −2.67 eV, conduction offset +0.38 eV, dipole +0.04 eV and work of separation 0.81 J/m², with a bare ionisation energy of 3.67 eV for CaAgP and Cl–Ag nearest across (its joined cell's furthest atom, of Cl, moved 2.93 Å; less sure, for a field in a slab, next to no gap in the joined cell, a rearranged joined cell and the start of a reaction or of mixing)", "another pair of endings ties with the first, in this ranking or in the potential's alone, so its values could have come first"], "bonding": "shortest distance across 2.69 Å (Cl–Ca, the film's atom first); contacts within 1.17 times their covalent radii and 0.7 Å of both atoms' shortest: Cl–Ca 6.8 per nm² at 2.69–2.78 Å, Cl–Ag 1.1 per nm² at 2.87 Å, Cs–P 2.3 per nm² at 3.77–4.00 Å", "structure": {"cell_A": [[0.0, 7.004, 0.0], [-12.518, 0.0, 0.0], [0.0, 0.0, 61.44]], "symbols": "Ag P Ca Ca P Ag Ca Ag P Ag P Ca Ca P Ag Ca Ag P Ag P Ca Ca P Ag Ca Ag P Ag P Ca Ca P Ag Ca Ag P Ag P Ca Ca P Ag Ca Ag P Ag P Ca Ca P Ag Ca Ag P Ag P Ca Ca P Ag Ca Ag P Ag P Ca Ca P Ag Ca Ag P Ag P Ca Ca P Ag Ca Ag P Ag P Ca Ca P Ag Ca Ag P Ag P Ca Ca P Ag Ca Ag P Ag P Ca Ca P Ag Ca Ag P Cs Cl Cl Cl Te Cl Cl Cl Cs Cs Cl Cl Cl Te Cl Cl Cl Cs Cs Cl Cl Cl Te Cl Cl Cl Cs Cs Cl Cl Cl Te Cl Cl Cl Cs Cs Cl Cl Cl Te Cl Cl Cl Cs Cs Cl Cl Cl Te Cl Cl Cl Cs Cs Cl Cl Cl Te Cl Cl Cl Cs Cs Cl Cl Cl Te Cl Cl Cl Cs", "substrate_atoms": 108, "positions_from_the_learned_potential_A": [[-6.26, 1.21, 6.87], [-6.26, 3.64, 7.13], [-8.34, 5.49, 7.39], [-8.35, 2.21, 8.68], [-6.26, 6.98, 9.08], [-6.26, 4.42, 9.62], [-8.35, 6.4, 11.09], [-6.26, 1.75, 11.12], [-8.34, 3.53, 11.19], [-6.26, 4.38, 12.64], [-6.26, 0.0, 13.13], [-8.35, 2.06, 13.61], [-8.35, 5.56, 14.68], [-6.26, 3.5, 15.16], [-6.26, 0.88, 15.65], [-8.35, 2.89, 17.18], [-6.26, 5.25, 17.18], [-8.35, 7.0, 17.18], [-6.26, 0.88, 18.7], [-6.26, 3.5, 19.2], [-8.35, 5.56, 19.68], [-8.35, 2.06, 20.74], [-6.26, 7.0, 21.22], [-6.26, 4.38, 21.72], [-8.35, 6.39, 23.24], [-6.26, 1.74, 23.24], [-8.35, 3.5, 23.24], [-6.26, 4.37, 24.76], [-6.26, 0.0, 25.18], [-8.35, 2.03, 25.8], [-8.36, 5.57, 26.74], [-6.26, 3.53, 27.27], [-6.24, 0.98, 27.77], [-8.34, 2.92, 29.44], [-6.26, 5.48, 29.02], [-8.31, 0.08, 29.11], [-2.09, 1.21, 6.87], [-2.09, 3.64, 7.13], [-4.17, 5.49, 7.39], [-4.17, 2.21, 8.68], [-2.09, 6.98, 9.08], [-2.09, 4.42, 9.62], [-4.17, 6.4, 11.09], [-2.09, 1.75, 11.12], [-4.17, 3.53, 11.19], [-2.09, 4.38, 12.64], [-2.09, 0.0, 13.13], [-4.17, 2.06, 13.61], [-4.17, 5.56, 14.68], [-2.09, 3.5, 15.16], [-2.09, 0.88, 15.65], [-4.17, 2.89, 17.18], [-2.09, 5.25, 17.18], [-4.17, 7.0, 17.18], [-2.09, 0.88, 18.7], [-2.09, 3.5, 19.2], [-4.17, 5.56, 19.68], [-4.17, 2.06, 20.74], [-2.09, 7.0, 21.22], [-2.09, 4.38, 21.72], [-4.17, 6.39, 23.24], [-2.09, 1.74, 23.24], [-4.17, 3.5, 23.24], [-2.08, 4.37, 24.77], [-2.08, 7.0, 25.19], [-4.16, 2.04, 25.79], [-4.16, 5.58, 26.74], [-2.09, 3.52, 27.3], [-2.09, 0.96, 27.8], [-4.17, 2.91, 29.41], [-2.1, 5.5, 29.09], [-4.2, 0.07, 29.13], [-10.43, 1.21, 6.87], [-10.43, 3.64, 7.13], [-12.52, 5.49, 7.39], [-0.0, 2.21, 8.68], [-10.43, 6.98, 9.08], [-10.44, 4.42, 9.62], [-0.0, 6.4, 11.09], [-10.43, 1.75, 11.12], [-12.52, 3.53, 11.19], [-10.43, 4.38, 12.64], [-10.43, 0.0, 13.13], [0.0, 2.06, 13.61], [0.0, 5.56, 14.68], [-10.43, 3.5, 15.16], [-10.43, 0.88, 15.65], [0.0, 2.89, 17.18], [-10.43, 5.25, 17.18], [0.0, 7.0, 17.18], [-10.43, 0.88, 18.7], [-10.43, 3.5, 19.2], [0.0, 5.56, 19.68], [0.0, 2.06, 20.74], [-10.43, 7.0, 21.22], [-10.43, 4.38, 21.72], [0.0, 6.39, 23.24], [-10.43, 1.74, 23.24], [0.0, 3.5, 23.24], [-10.44, 4.36, 24.78], [-10.44, 7.0, 25.19], [-12.52, 2.03, 25.82], [-12.51, 5.56, 26.76], [-10.43, 3.52, 27.33], [-10.44, 0.96, 27.82], [-0.01, 2.85, 29.52], [-10.42, 5.52, 29.13], [-0.01, 0.05, 29.14], [-11.42, 1.37, 54.57], [-2.01, 6.59, 54.57], [-11.42, 4.87, 54.55], [-2.01, 3.17, 54.57], [-3.06, 1.38, 53.1], [-10.35, 6.65, 51.57], [-0.99, 1.38, 51.6], [-10.35, 3.1, 51.58], [-0.94, 4.88, 51.47], [-3.05, 1.38, 48.51], [-12.41, 3.1, 48.45], [-3.02, 4.89, 48.43], [-12.43, 6.64, 48.45], [-0.95, 4.87, 46.95], [-2.0, 6.65, 45.47], [-11.39, 4.86, 45.47], [-1.98, 3.1, 45.45], [-11.37, 1.36, 45.4], [-0.96, 4.88, 42.41], [-10.33, 6.6, 42.34], [-0.94, 1.39, 42.33], [-10.35, 3.14, 42.35], [-11.38, 1.37, 40.85], [-12.43, 3.15, 39.36], [-9.3, 1.36, 39.37], [-12.41, 6.61, 39.35], [-3.02, 1.36, 39.3], [-10.74, 1.47, 36.2], [-1.51, 6.76, 36.14], [-11.36, 4.97, 36.48], [-1.85, 3.09, 36.03], [-2.68, 1.21, 34.66], [-9.87, 6.92, 32.85], [-0.54, 1.32, 33.34], [-10.4, 3.48, 31.12], [-0.08, 4.93, 33.45], [-5.17, 4.88, 54.57], [-8.27, 3.09, 54.57], [-5.16, 1.37, 54.55], [-8.27, 6.67, 54.57], [-9.32, 4.88, 53.1], [-4.09, 3.14, 51.57], [-7.25, 4.88, 51.6], [-4.09, 6.61, 51.58], [-7.2, 1.38, 51.47], [-9.31, 4.88, 48.51], [-6.15, 6.6, 48.45], [-9.28, 1.39, 48.43], [-6.17, 3.14, 48.45], [-7.21, 1.37, 46.95], [-8.26, 3.15, 45.47], [-5.13, 1.36, 45.47], [-8.24, 6.61, 45.45], [-5.11, 4.87, 45.4], [-7.22, 1.38, 42.41], [-4.07, 3.1, 42.34], [-7.2, 4.89, 42.33], [-4.09, 6.64, 42.35], [-5.12, 4.87, 40.85], [-6.18, 6.65, 39.36], [-3.04, 4.86, 39.37], [-6.15, 3.1, 39.35], [-9.28, 4.87, 39.3], [-5.02, 4.62, 36.45], [-7.57, 2.76, 34.84], [-4.72, 1.07, 36.17], [-7.98, 6.1, 35.6], [-8.78, 4.76, 33.76], [-2.15, 3.51, 31.07], [-6.23, 3.51, 31.07], [-3.47, 6.05, 33.5], [-6.51, 0.36, 32.46]], "relaxed_positions_A": [[-6.26, 1.21, 6.87], [-6.26, 3.64, 7.13], [-8.34, 5.49, 7.39], [-8.35, 2.21, 8.68], [-6.26, 6.98, 9.08], [-6.26, 4.42, 9.62], [-8.35, 6.4, 11.09], [-6.26, 1.75, 11.12], [-8.34, 3.53, 11.19], [-6.26, 4.38, 12.64], [-6.26, 0.0, 13.13], [-8.35, 2.06, 13.61], [-8.35, 5.56, 14.68], [-6.26, 3.5, 15.16], [-6.26, 0.88, 15.65], [-8.35, 2.89, 17.18], [-6.26, 5.25, 17.18], [-8.35, 7.0, 17.18], [-6.26, 0.88, 18.7], [-6.26, 3.5, 19.2], [-8.35, 5.56, 19.68], [-8.35, 2.06, 20.74], [-6.26, 7.0, 21.22], [-6.26, 4.38, 21.72], [-8.35, 6.39, 23.24], [-6.26, 1.74, 23.24], [-8.35, 3.5, 23.24], [-6.26, 4.36, 24.78], [-6.26, 0.01, 25.22], [-8.35, 2.05, 25.79], [-8.36, 5.57, 26.76], [-6.26, 3.52, 27.32], [-6.25, 0.97, 27.75], [-8.33, 2.92, 29.49], [-6.26, 5.49, 29.05], [-8.31, 0.08, 29.18], [-2.09, 1.21, 6.87], [-2.09, 3.64, 7.13], [-4.17, 5.49, 7.39], [-4.17, 2.21, 8.68], [-2.09, 6.98, 9.08], [-2.09, 4.42, 9.62], [-4.17, 6.4, 11.09], [-2.09, 1.75, 11.12], [-4.17, 3.53, 11.19], [-2.09, 4.38, 12.64], [-2.09, 0.0, 13.13], [-4.17, 2.06, 13.61], [-4.17, 5.56, 14.68], [-2.09, 3.5, 15.16], [-2.09, 0.88, 15.65], [-4.17, 2.89, 17.18], [-2.09, 5.25, 17.18], [-4.17, 7.0, 17.18], [-2.09, 0.88, 18.7], [-2.09, 3.5, 19.2], [-4.17, 5.56, 19.68], [-4.17, 2.06, 20.74], [-2.09, 7.0, 21.22], [-2.09, 4.38, 21.72], [-4.17, 6.39, 23.24], [-2.09, 1.74, 23.24], [-4.17, 3.5, 23.24], [-2.08, 4.36, 24.79], [-2.08, 7.01, 25.22], [-4.16, 2.05, 25.78], [-4.16, 5.57, 26.77], [-2.08, 3.51, 27.35], [-2.09, 0.95, 27.78], [-4.18, 2.91, 29.47], [-2.1, 5.52, 29.15], [-4.2, 0.07, 29.2], [-10.43, 1.21, 6.87], [-10.43, 3.64, 7.13], [-12.52, 5.49, 7.39], [-0.0, 2.21, 8.68], [-10.43, 6.98, 9.08], [-10.44, 4.42, 9.62], [-0.0, 6.4, 11.09], [-10.43, 1.75, 11.12], [-12.52, 3.53, 11.19], [-10.43, 4.38, 12.64], [-10.43, 0.0, 13.13], [0.0, 2.06, 13.61], [0.0, 5.56, 14.68], [-10.43, 3.5, 15.16], [-10.43, 0.88, 15.65], [0.0, 2.89, 17.18], [-10.43, 5.25, 17.18], [0.0, 7.0, 17.18], [-10.43, 0.88, 18.7], [-10.43, 3.5, 19.2], [0.0, 5.56, 19.68], [0.0, 2.06, 20.74], [-10.43, 7.0, 21.22], [-10.43, 4.38, 21.72], [0.0, 6.39, 23.24], [-10.43, 1.74, 23.24], [0.0, 3.5, 23.24], [-10.44, 4.35, 24.79], [-10.44, 7.01, 25.23], [-12.52, 2.05, 25.8], [-12.52, 5.55, 26.8], [-10.43, 3.52, 27.37], [-10.44, 0.96, 27.79], [-0.01, 2.85, 29.56], [-10.42, 5.52, 29.15], [-0.0, 0.05, 29.22], [-11.4, 1.34, 54.47], [-1.99, 6.56, 54.47], [-11.39, 4.84, 54.45], [-1.99, 3.13, 54.47], [-3.04, 1.34, 53.0], [-10.33, 6.62, 51.47], [-0.97, 1.35, 51.5], [-10.33, 3.07, 51.48], [-0.92, 4.85, 51.37], [-3.03, 1.35, 48.41], [-12.39, 3.07, 48.34], [-3.0, 4.86, 48.33], [-12.41, 6.61, 48.35], [-0.93, 4.84, 46.85], [-1.98, 6.62, 45.36], [-11.37, 4.83, 45.37], [-1.96, 3.07, 45.35], [-11.35, 1.33, 45.3], [-0.94, 4.85, 42.3], [-10.3, 6.57, 42.24], [-0.92, 1.36, 42.23], [-10.33, 3.11, 42.25], [-11.36, 1.34, 40.75], [-12.41, 3.12, 39.26], [-9.28, 1.33, 39.27], [-12.39, 6.58, 39.25], [-3.0, 1.33, 39.19], [-10.81, 1.44, 36.14], [-1.59, 6.75, 36.12], [-11.28, 4.93, 36.46], [-1.85, 3.08, 36.03], [-2.66, 1.22, 34.58], [-9.88, 6.91, 32.91], [-0.51, 1.29, 33.35], [-10.38, 3.43, 31.22], [-0.08, 4.9, 33.46], [-5.15, 4.85, 54.47], [-8.25, 3.06, 54.47], [-5.14, 1.34, 54.45], [-8.25, 6.64, 54.47], [-9.3, 4.85, 53.0], [-4.07, 3.11, 51.47], [-7.23, 4.85, 51.5], [-4.07, 6.58, 51.48], [-7.18, 1.34, 51.37], [-9.29, 4.85, 48.41], [-6.13, 6.57, 48.34], [-9.26, 1.36, 48.33], [-6.15, 3.11, 48.35], [-7.19, 1.34, 46.85], [-8.24, 3.12, 45.36], [-5.11, 1.33, 45.37], [-8.22, 6.58, 45.35], [-5.09, 4.84, 45.3], [-7.2, 1.35, 42.3], [-4.05, 3.07, 42.24], [-7.18, 4.86, 42.23], [-4.07, 6.61, 42.25], [-5.1, 4.84, 40.75], [-6.15, 6.62, 39.26], [-3.02, 4.83, 39.27], [-6.13, 3.07, 39.25], [-9.26, 4.84, 39.19], [-5.0, 4.61, 36.3], [-7.65, 2.74, 34.91], [-4.75, 1.08, 36.04], [-8.01, 6.09, 35.62], [-8.81, 4.75, 33.78], [-2.16, 3.46, 31.15], [-6.22, 3.51, 31.17], [-3.39, 6.11, 33.38], [-6.5, 0.35, 32.47]], "largest_force_eV_per_A": 0.04}, "notes_on_the_results": {"warnings": ["The joined cell has next to no gap in r²SCAN, so the offsets depend on how the states there are filled.", "The joined cell has rearranged, moving an atom of Cl in Cs₂TeCl₆ by 2.8 Å, and another search could end elsewhere.", "The crystals have begun to react or mix, and the values include that. These atoms have lost at least half of their shortest bonds to their own crystal, and are bonded to the other: 2 Cl of Cs₂TeCl₆ (from Te to Ca)."]}, "run_times": ["structure search with the learned potential PET-MAD and D3 (180 atoms): 443 s on 16 vCPUs (AMD EPYC).", "r²SCAN+rVV10 potentials and edges of a bulk crystal in our DFT code, 2 runs (9 atoms): 7 s each on 16 vCPUs (AMD EPYC).", "HSE06 band edges of a bulk crystal in our DFT code, 2 runs (9 atoms): 9 to 10 s each on 16 vCPUs (AMD EPYC).", "r²SCAN+rVV10 relaxation of a slab in our DFT code, 7 runs (72 to 180 atoms): 54 to 2,926 s each on 16 vCPUs (Intel Xeon).", "r²SCAN+rVV10 single point of a slab in our DFT code, 7 runs (72 to 180 atoms): 117 to 576 s each on 16 vCPUs (Intel Xeon)."]}